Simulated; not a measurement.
{"reaction": "MoH2(EtCp)2 + CH3 → MoH(EtCp)2 + CH4", "what": "Abstraction in the gas: CH3 takes H from Mo.", "abbreviations": {"EtCp": "ethylcyclopentadienyl, C7H9"}, "about": "One reaction of two uncharged molecules in the gas. The first is a precursor for atomic layer or chemical vapour deposition, a fragment of one or the product of its earlier exchanges, and the other a co-reactant, etchant, by-product or radical that it may meet. Such reactions run where doses overlap, and are only analogues of those on a surface. The reaction was listed by rule, so the same pair may react faster in another way, and its molecules may never have been made. Each is taken as a monomer, though some, such as BH3 and many of Al's, dimerise. Formulas show which atoms are joined, and no multiple bonds.", "method": {"program": "PySCF 2.15.1, in Gaussian basis sets with density fitting. Elements beyond Kr have scalar-relativistic core potentials, and lighter ones no relativity.", "search": "The learned potential OrbMol-v2 searched each molecule's shapes, conformers and spins. It sought the path from random guesses with the bonds half made, and by drawing the free molecules together, and followed each saddle down on both sides. Isomers of one complex are taken to interconvert freely.", "structures": "The lowest few forms of each molecule and the lowest path's saddles were relaxed in ωB97X-D3(BJ), in def2-TZVP with def2-SVP on C and H. So were that path's intermediates, and the reactants' complex and the deepest one where the potential binds them by over 34 kJ/mol, in one whole spin. That functional also gave the harmonic vibrations (by finite differences), the dipoles, the Mayer bond orders and the Hirshfeld charges, whose free atoms are spherical, spin-restricted Hartree–Fock ones.", "energies": "Single points on those structures in def2-TZVPD, with no counterpoise correction. ωB97M-V is the main method, and each molecule has the spin that is lowest in it. Open shells are unrestricted, and so is a singlet saddle, pair's complex or molecule with a partly filled d shell, where ωB97X-D3(BJ) finds that lower. Those states were tested for stability only in that functional, from which the others start. The d⁰ molecules of Cr, Ru and Os were tested too, unless a doubt says otherwise, but are taken as open shells only where all four functionals prefer that by 8 kJ/mol or more, since exact exchange favours it. Other singlet molecules are restricted and untested. r²SCAN has no exact exchange, and usually puts barriers too low. Spin–orbit coupling is left out, but for the levels of free O, OH and halogen atoms, which are from separate first-order PBE0 runs in our DFT code.", "thermal_terms": "Ideal gases at 1 bar, of rigid rotors with unscaled harmonic vibrations, each in one conformer. The entropy of modes under about 100 cm⁻¹ is damped by Grimme's formula. All the methods share these terms.", "rates": "Transition-state theory from the free reactants over each saddle, with Eckart's tunnelling. That is in series with their meeting, as hard spheres 5 Å across, and with the products' parting, by detailed balance with such a meeting (or for a single product, with its falling apart at kT/h). They're forward rates, in the limit of high pressure, with any complex in a steady state. An error of 10 kJ/mol changes one eightfold at 300 °C. The shared entropies' error can be tenfold too, and isn't in the spread."}, "known_errors": ["Against measurements on small molecules, ωB97M-V missed three of our five marks. Its reaction enthalpies are off by 7 kJ/mol on average (8%) in 27 cases with no transition metal, which passed, and by 20 (24%) in 14 with one, which missed. Its 16 rates of abstraction are off threefold on average, which passed. Its 12 other rates are off twentyfold, and their changes between like cases by 106%, which missed. The worst are its only two of transition metals: Ti(NMe2)4 with NH3 is ten million times too slow, for no known reason, and Fe(CO)4 with H2, which changes spin, 20,000 times too fast. Its 20 activation energies are off by 7 kJ/mol (42%), which missed. In that order CCSD(T), which lacks that Ti case, is off by 6%, 16%, elevenfold, eightfold and 21%. Four more cases have no calculated rate. Nearly all the rates are of silanes and germanes, and none is of Mo, W, Ru, Rh or Ir, nor of an exchange between centres, a silylation, an addition to an oxo or a transfer of O.", "In 47 random cases with a rate, most of them small, a separate search from other random starts gave one over ten times higher in 1 (2%), by 300,000 times, and over ten times lower in 2.", "DFT refines only the potential's lowest saddle for a stage, unless that fails. "], "molecules": {"MoH2(EtCp)2": {"spin": "singlet", "reacting_bonds": ["Mo–H 1.67 Å, order 0.84"], "charges_e": ["Mo +0.35"], "dipole_D": 0.99, "symmetry_number": 1}, "CH3": {"spin": "doublet", "dipole_D": 0.0, "symmetry_number": 6}, "MoH(EtCp)2": {"spin": "doublet", "charges_e": ["Mo +0.36"], "dipole_D": 0.25, "symmetry_number": 1}, "CH4": {"spin": "singlet", "reacting_bonds": ["C–H 1.10 Å, order 1.00"], "dipole_D": 0.0, "symmetry_number": 12}}, "reaction_enthalpy_at_298_K_kJ_mol": {"ωB97M-V": -163.0, "PW6B95-D3(BJ)": -161.3, "PBE0-D3(BJ)": -155.6, "r²SCAN-D4": -140.5, "range": "22.5 kJ/mol, 15% of their mean size", "signs": "agree"}, "of_which_zero_point_kJ_mol": 14.5, "reaction_entropy_at_298_K_J_mol_K": -6.6, "ωB97M-V_reaction_free_energy_at_1_bar_kJ_mol": {"100 °C": -160.4, "200 °C": -159.2, "300 °C": -157.8, "400 °C": -156.2}, "paths": [{"whole_spin": "doublet", "tries": 224, "path": "The lowest found. A lower one may exist.", "stages": [{"imaginary_mode_cm-1": "226i", "enthalpy_over_the_free_reactants_at_298_K_kJ_mol": {"ωB97M-V": 3.6, "PW6B95-D3(BJ)": -1.6, "PBE0-D3(BJ)": -2.6, "r²SCAN-D4": -0.8, "range": "6.2 kJ/mol, of values near zero", "signs": "differ"}, "of_which_zero_point_kJ_mol": 3.8, "entropy_at_298_K_J_mol_K": -131.8, "parting": ["Mo–H 1.70 Å, order 0.75"], "forming": ["C–H 1.98 Å, order 0.17"], "charge_on_the_first_reactants_atoms_e": 0.02, "spin_on_them": 0.18, "structure_Å": "Mo 0.00 0.00 0.00; C -3.78 -1.16 -0.67; H -4.83 -1.23 -0.34; H -3.15 -1.67 0.07; H -3.70 -1.69 -1.63; C -3.36 0.30 -0.81; H -3.54 0.84 0.14; H -4.00 0.80 -1.57; C -1.93 0.51 -1.21; C -1.10 -0.39 -1.94; H -1.39 -1.38 -2.29; C 0.15 0.27 -2.20; H 0.97 -0.14 -2.78; C 0.10 1.57 -1.61; H 0.87 2.34 -1.66; C -1.18 1.70 -1.00; H -1.54 2.58 -0.46; C -0.95 -1.08 3.74; H -1.61 -1.60 4.45; H -1.54 -0.33 3.19; H -0.18 -0.55 4.33; C -0.32 -2.07 2.76; H 0.29 -2.81 3.33; H -1.10 -2.64 2.25; C 0.58 -1.45 1.72; C 1.34 -0.26 1.86; H 1.32 0.42 2.72; C 2.15 -0.07 0.70; H 2.86 0.73 0.54; C 1.87 -1.18 -0.17; H 2.35 -1.37 -1.13; C 0.90 -2.02 0.46; H 0.51 -2.97 0.08; H -1.36 -0.46 0.85; H -0.28 1.26 1.11; C -0.75 2.70 2.39; H -1.83 2.67 2.20; H -0.38 2.22 3.30; H -0.16 3.49 1.93"}], "lowest_complexes_found": [{"what": "the reactants' complex", "enthalpy_over_the_free_reactants_at_298_K_kJ_mol": {"ωB97M-V": -1.5, "PW6B95-D3(BJ)": -2.7, "PBE0-D3(BJ)": -2.3, "r²SCAN-D4": -0.9, "range": "1.8 kJ/mol, of values near zero", "signs": "too near zero to tell"}, "entropy_at_298_K_J_mol_K": -105.4, "parting": ["Mo–H 1.67 Å, order 0.84"], "forming": ["C–H 2.66 Å, order 0.02"], "charge_on_the_first_reactants_atoms_e": 0.0, "spin_on_them": 0.04}]}], "rates": {"°C": [100, 200, 300, 400], "log10_rate_constant_cm3_per_molecule_and_s": {"ωB97M-V": [-13.9, -13.7, -13.5, -13.4], "PW6B95-D3(BJ)": [-13.2, -13.1, -13.1, -13.0], "PBE0-D3(BJ)": [-13.0, -13.0, -12.9, -12.9], "r²SCAN-D4": [-13.3, -13.2, -13.1, -13.0], "range": [0.9, 0.7, 0.6, 0.5]}, "ωB97M-V_log10_chance_per_collision": [-4.6, -4.5, -4.4, -4.3], "ωB97M-V_limited_at_300_°C_by": "a saddle", "ωB97M-V_tunnelling_factor_at_the_highest_saddle": [1.0, 1.0, 1.0, 1.0]}, "run_times": ["search over shapes, conformers and spins, with the learned potential OrbMol-v2, 2 runs (34 to 35 atoms): 283 to 344 s each on 16 vCPUs (Intel Xeon).", "ωB97X-D3(BJ) relaxations and vibrations, and single points in four functionals, in PySCF, 2 runs (34 to 35 atoms): 4,807 to 12,115 s each on 16 vCPUs (AMD EPYC).", "search over shapes, conformers and spins, with the learned potential OrbMol-v2, 2 runs (4 to 5 atoms): 9 to 13 s each on 4 vCPUs (AMD EPYC, Intel Xeon).", "ωB97X-D3(BJ) relaxations and vibrations, and single points in four functionals, in PySCF, 2 runs (4 to 5 atoms): 15 to 17 s each on 4 vCPUs (AMD EPYC).", "search for a reaction's path, with the learned potential OrbMol-v2, 2 runs (39 atoms): 1,491 to 2,061 s each on 16 vCPUs (AMD EPYC, Intel Xeon).", "ωB97X-D3(BJ) saddle search and vibrations, and single points in four functionals, in PySCF (39 atoms): 15,063 s on 16 vCPUs (AMD EPYC).", "ωB97X-D3(BJ) relaxation of a complex, its vibrations, and single points in four functionals, in PySCF (39 atoms): 11,670 s on 16 vCPUs (AMD EPYC)."]}